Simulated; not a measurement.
{"series": "Adsorption of compounds of C on Ge(100)-(2×1), with one H on each dimer atom", "what_changes": "the ligands", "about": "These values are gathered from the members' own records, and the series may have further members that aren't given here. A pair of members is compared in the methods that have both. The methods disagree on it if two put it in opposite orders, each by more than any stated margin, and it's otherwise too close to tell if one is within that margin. Signs are counted likewise. A percentage is null where the mean size is within the margin. Agreement between methods doesn't show that they're right.", "quantities": [{"quantity": "adsorption energy, in eV", "methods_and_checks": ["Plane-wave PAW DFT, with one adsorbate in a periodic slab's cell. A learned potential proposed the poses, r²SCAN+rVV10 relaxed the best, and the other functionals took its lowest structure, which they relaxed again on metals and left as it was elsewhere, so another form may be lower in them. Each value is for the lowest structure found in which the adsorbate stays whole, counted from the clean slab and the free adsorbate, and is negative for binding. A member that reacted in every start, or in effect in its lowest structure, is missing. Reactions weren't searched for and no barrier was calculated, so a member with no remark on a lower product may be only metastable too. Members can also differ in their cell, as each one's coverage shows, and unlike surfaces in their slab's thickness and in how fully they're ended."], "members": [{"member": "CH4", "note": "0.8 per nm²; no bond to the surface; its class is unchecked against measurements", "r²SCAN+rVV10": -0.13, "rev-vdW-DF2": -0.12, "RPBE-D3": -0.14, "HSE06-D3": -0.18, "ωB97M-V": -0.17}, {"member": "CHF3", "note": "0.8 per nm²; no bond to the surface; its class is unchecked against measurements", "r²SCAN+rVV10": -0.22, "rev-vdW-DF2": -0.16, "RPBE-D3": -0.13, "HSE06-D3": -0.18, "ωB97M-V": -0.23}, {"member": "CF4", "note": "0.8 per nm²; no bond to the surface; its class is unchecked against measurements", "r²SCAN+rVV10": -0.19, "rev-vdW-DF2": -0.14, "RPBE-D3": -0.1, "HSE06-D3": -0.15, "ωB97M-V": -0.21}], "agreement": {"margin": 0.05, "all methods": {"on_each_member's_sign": {"agree": 3, "disagree": 0}, "on_each_pair's_order": {"agree": 0, "disagree": 0, "too_close_to_tell": 3}}, "rev-vdW-DF2 against r²SCAN+rVV10": {"on_each_member's_sign": {"agree": 3, "disagree": 0}, "on_each_pair's_order": {"agree": 0, "disagree": 0, "too_close_to_tell": 3}, "mean_difference": 0.04, "mean_absolute_difference_as_percent_of_the_mean_size": 22.2, "mean_absolute_difference_in_changes_between_members_as_percent_of_their_mean_size": 55.6}, "RPBE-D3 against r²SCAN+rVV10": {"on_each_member's_sign": {"agree": 3, "disagree": 0}, "on_each_pair's_order": {"agree": 0, "disagree": 0, "too_close_to_tell": 3}, "mean_difference": 0.0567, "mean_absolute_difference_as_percent_of_the_mean_size": 35.2, "mean_absolute_difference_in_changes_between_members_as_percent_of_their_mean_size": 111.1}, "HSE06-D3 against r²SCAN+rVV10": {"on_each_member's_sign": {"agree": 3, "disagree": 0}, "on_each_pair's_order": {"agree": 0, "disagree": 0, "too_close_to_tell": 3}, "mean_difference": 0.01, "mean_absolute_difference_as_percent_of_the_mean_size": 24.1, "mean_absolute_difference_in_changes_between_members_as_percent_of_their_mean_size": 100.0}, "ωB97M-V against r²SCAN+rVV10": {"on_each_member's_sign": {"agree": 3, "disagree": 0}, "on_each_pair's_order": {"agree": 1, "disagree": 0, "too_close_to_tell": 2}, "mean_difference": -0.0233, "mean_absolute_difference_as_percent_of_the_mean_size": 13.0, "mean_absolute_difference_in_changes_between_members_as_percent_of_their_mean_size": 33.3}}}]}